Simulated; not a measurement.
{"formula": "Ba2WMoO8", "space_group": "I-4", "property": "Raman spectrum", "method": {"name": "harmonic modes at Γ, from force constants, Born charges and Raman tensors by perturbation theory in r²SCAN, with Placzek's formula for a powder's areas at 532 nm and 300 K, off resonance", "program": "The DFT code, with our own scripts for the modes, their symmetries and their areas", "known_error": "In our tests on 40 insulators, half of 110 measured Raman lines were met within 1.4%, and nine in ten within 7%; the line of largest area was the one that is measured strongest in 8 of 10 crystals (whose spectra we took from memory), and no efficiency was set against a measured one."}, "notes": ["Strongest means of largest area. Widths aren't calculated, and a narrow line may stand taller.", "Only a few kinds of bond are examined in naming a mode's motion, so it may also stretch others.", "Polar modes are given at their transverse frequencies, with only the Raman area that is scattered within about 15 cm⁻¹ of those. Their longitudinal and oblique waves scatter at other frequencies, and are left out of the lines, the total and the shares.", "Stability away from Γ wasn't calculated.", "The values leave out spin–orbit coupling.", "The remaining notes are on the crystal's structure and ground state.", "In a wide-gap oxide of Ti, V, Nb, Ta, Mo or W, the gap in r²SCAN is typically 0 to 15% below the measured edge of absorption, by our tests."], "caution": "Some of these results are doubtful; see the notes after them.", "structure": {"cell": {"a": 5.63, "c": 12.722}, "sites": [["Ba", "2a", 0, 0, 0], ["Ba", "2c", 0, 0.5, 0.25], ["W", "2b", 0, 0, 0.5], ["Mo", "2d", 0, 0.5, 0.75], ["O", "8g", 0.1229, 0.2697, 0.8279], ["O", "8g", 0.1229, 0.7676, 0.4218]], "relaxed_in": "r²SCAN", "starting_structure": "a guess, made by putting other elements into another crystal's structure, and relaxing or resizing it with learned potentials"}, "values": {"lines_allowed_by_symmetry": 24, "strongest_line_cm-1": 326, "strongest_line_percent_of_area": 19, "strongest_line_efficiency_1e-9_per_cm_per_sr": 130, "total_efficiency_1e-9_per_cm_per_sr": 670, "lines": [{"frequency_cm-1": 69, "symmetry": "B", "area_percent_of_strongest": 19, "kinetic_energy_and_motion": "W 37%, Mo 26%, Ba 19%"}, {"frequency_cm-1": 79, "symmetry": "E", "area_percent_of_strongest": 26, "kinetic_energy_and_motion": "Ba 56%, O 19%, W 15%"}, {"frequency_cm-1": 101, "symmetry": "E", "area_percent_of_strongest": 1, "kinetic_energy_and_motion": "O 48%, Ba 39%"}, {"frequency_cm-1": 105, "symmetry": "E", "area_percent_of_strongest": 5, "kinetic_energy_and_motion": "Ba 35%, O 32%, Mo 19%"}, {"frequency_cm-1": 121, "symmetry": "B", "area_percent_of_strongest": "<1", "kinetic_energy_and_motion": "Ba 61%, Mo 15%"}, {"frequency_cm-1": 133, "symmetry": "B", "area_percent_of_strongest": 2, "kinetic_energy_and_motion": "Ba 79%"}, {"frequency_cm-1": 139, "symmetry": "E", "area_percent_of_strongest": "<1", "kinetic_energy_and_motion": "O 55%, Ba 26%"}, {"frequency_cm-1": 153, "symmetry": "A", "area_percent_of_strongest": 11, "kinetic_energy_and_motion": "O 100%"}, {"frequency_cm-1": 193, "symmetry": "E", "area_percent_of_strongest": 11, "kinetic_energy_and_motion": "O 86%"}, {"frequency_cm-1": 204, "symmetry": "A", "area_percent_of_strongest": "<1", "kinetic_energy_and_motion": "O 100%"}, {"frequency_cm-1": 275, "symmetry": "B", "area_percent_of_strongest": "<1", "kinetic_energy_and_motion": "O 88%"}, {"frequency_cm-1": 309, "symmetry": "E", "area_percent_of_strongest": 3, "kinetic_energy_and_motion": "O 86%"}, {"frequency_cm-1": 326, "symmetry": "A", "area_percent_of_strongest": 100, "kinetic_energy_and_motion": "O 100%"}, {"frequency_cm-1": 327, "symmetry": "B", "area_percent_of_strongest": 75, "kinetic_energy_and_motion": "O 99%"}, {"frequency_cm-1": 346, "symmetry": "B", "area_percent_of_strongest": 15, "kinetic_energy_and_motion": "O 94%"}, {"frequency_cm-1": 356, "symmetry": "E", "area_percent_of_strongest": 21, "kinetic_energy_and_motion": "O 90%"}, {"frequency_cm-1": 375, "symmetry": "B", "area_percent_of_strongest": "<1", "kinetic_energy_and_motion": "O 98%"}, {"frequency_cm-1": 380, "symmetry": "A", "area_percent_of_strongest": "<1", "kinetic_energy_and_motion": "O 100%"}, {"frequency_cm-1": 799, "symmetry": "E", "area_percent_of_strongest": 33, "kinetic_energy_and_motion": "O 82%; stretches Mo–O and W–O"}, {"frequency_cm-1": 805, "symmetry": "B", "area_percent_of_strongest": "<1", "kinetic_energy_and_motion": "O 85%; stretches Mo–O and W–O"}, {"frequency_cm-1": 813, "symmetry": "E", "area_percent_of_strongest": "<1", "kinetic_energy_and_motion": "O 83%; stretches W–O and Mo–O"}, {"frequency_cm-1": 838, "symmetry": "B", "area_percent_of_strongest": 26, "kinetic_energy_and_motion": "O 83%; stretches W–O and Mo–O"}, {"frequency_cm-1": 905, "symmetry": "A", "area_percent_of_strongest": 95, "kinetic_energy_and_motion": "O 100%; stretches Mo–O"}, {"frequency_cm-1": 939, "symmetry": "A", "area_percent_of_strongest": 79, "kinetic_energy_and_motion": "O 100%; stretches W–O"}], "optical_modes_by_where_symmetry_allows_them": {"Raman": "6A", "Raman and infrared": "9B + 9E"}, "mean_electronic_permittivity": 3.32}, "ground_state": {"method": "r²SCAN", "program": "dft", "energy_above_hull_meV_per_atom": 0, "magnetic_order": "none"}, "notes_on_the_results": {"notes": ["The line at 905 cm⁻¹ is 95% as strong as the strongest, so a small error could make them change places.", "A spectrum might not resolve the strongest and the line at 326.6 cm⁻¹. As one line, they would have an efficiency of 222 × 10⁻⁹ per cm and steradian, but only vibrations that symmetry makes equal count as one line here.", "In the vibration at 326 cm⁻¹, with the largest move of an atom taken as 0.1 Å, the first-order changes of length include −0.05 to +0.08 Å for Ba–O (2.74 to 2.79 Å long, and changing most at 2.79).", "For the three strongest lines, the sites with at least 15% of the kinetic energy are: O1 (58%) and O2 (42%) in the A line at 326 cm⁻¹; O1 (100%) in the A line at 905 cm⁻¹; O2 (100%) in the A line at 939 cm⁻¹. An element's sites are numbered in the structure's order."]}, "run_times": {"this_property": ["r²SCAN DFPT Γ-point phonons, permittivity and Born charges with their ground state (12 atoms, 4×4×4 k-mesh, further k-points of its own for the field's response): 16 s on 16 vCPUs (AMD EPYC).", "r²SCAN DFPT Raman tensors and χ⁽²⁾ with their ground state (12 atoms, 3×3×3 k-mesh, further k-points of its own for the field's response): 29 s on 16 vCPUs (Intel Xeon).", "Together these used 12 vCPU-minutes."]}}